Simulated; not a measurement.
{"material": "P6₃/mmc Zr₂InN(0001) on Imma NiFe₂O₄(011) [spinel (111)]", "family": "metals on semiconductors and insulators", "design": {"substrate": "NiFe2O4", "film": "Zr2InN", "fit": 1}, "method": "Our DFT code. r²SCAN+rVV10 with PAW at 480 eV and a dipole correction, on two stoichiometric slabs that meet at one interface, in vacuum. A metal's slab is about 12 Å thick, and another's about 18 to 22 Å, or less in the densest crystals. The learned potential PET-MAD, with D3, thins the strained film, relaxes each slab's far face, and searches the placings of a few stored endings. It moves a magnetic metal, and some other magnets, only as a whole, and those thin as a usual metal does. For up to three pairs of endings, DFT then relaxes up to 6 Å on each side of the interface, with the rest of the film rigid, and the same atoms of each slab alone. The values are those of the pair with the highest work of separation less the cost of its two cuts, which is the potential's less what the bare slabs gain in DFT. Band edges are the unstrained bulk crystals' in HSE06, plus spin–orbit shifts from r²SCAN in VASP where an element is as heavy as Cu (in a magnet, only with Se, Br, Te or I). They are lined up by the atoms' potentials in each slab's middle, and followed to the interface along any field there. Where a metal's carriers enter r²SCAN's own bands, they are read just behind the relaxed atoms. The crystals were relaxed once beforehand in VASP's r²SCAN+rVV10, and PET-MAD ranked their faces.", "check_against_measurements": {"summary": "The barriers were compared with published measurements on 249 pairs, whatever face was measured and with a pair's two barriers related by its measured gap, and were 0.45 eV off for electrons and 0.53 for holes (root mean square), with the largest misses on wide gaps. Their differences between two substrates under one metal beat predicting none, though for electrons only narrowly without the gaps of over 5 eV, but those between two metals on one substrate didn't: they were 0.44 eV off against 0.38, though 70% of those measured at 0.2 eV or more had the right sign. The works were compared with those of 62 pairs, mostly from liquid drops on ceramics or glass and then raised by 28% (the median by which the solid metals' calculated surface energies exceed their liquids' measured surface tensions), and were 0.76 J/m² too high on average, most of all on nitrides, SiC and diamond, and their differences were worse than predicting none (1.04 against 0.54 J/m²). The dipole is unchecked. Where two metals' barriers were calculated to differ by 0.65 eV or more, the measured difference was typically a third of that, so a ranking of metals is the calculation's, and may not hold in real contacts. The 25 electron barriers that were calculated at 0.6 eV or less, with 1.5 eV or more for holes, were 0.5 eV too low on average. About a fifth of the library was added after this comparison: most of its magnets, ordered alloys and semimetals, every crystal of over 24 atoms, and those with Pr, Nd or a noble gas. Eleven electron barriers with those metals, seven of them Cr's, were then 0.77 eV off, or 0.43 without Cr on BN, which was 2.2 eV too low. Three more were stopped unfinished.", "properties": {"electron barrier": {"bar": "missed, with an error in a change of substrate of 0.63 eV, against a bar of 0.40 and 1.31 for predicting no change", "least_change_taken_as_resolved": "0.65 eV"}, "hole barrier": {"bar": "missed, with an error in a change of substrate of 0.80 eV, against a bar of 0.40 and 1.71 for predicting no change", "least_change_taken_as_resolved": "0.8 eV"}}, "failed": {"a barrier's change between two metals on one substrate": "an error of 0.44 eV, against a bar of 0.40 and 0.38 for predicting no change", "work of separation": "an error in a change of 1.04 J/m², against a bar of 0.45 and 0.54 for predicting no change"}}, "known_limit": "Against measurements of liquid metals on crystals with a gap, this method's works of separation did worse than predicting no change. They are those of ideal, clean faces, and can be many times the measured ones, above all on diamond, SiC and nitrides.", "no_result": "The electrons did not reach self-consistency.", "run_times": ["structure search with the learned potential PET-MAD and D3 (188 atoms): 754 s on 16 vCPUs (Intel Xeon).", "r²SCAN+rVV10 potentials and edges of a bulk crystal in our DFT code (14 atoms): 14 s on 16 vCPUs (AMD EPYC).", "HSE06 band edges of a bulk crystal in our DFT code (14 atoms): 34 s on 16 vCPUs (AMD EPYC).", "r²SCAN+rVV10 relaxation of a slab in our DFT code, with no result, 2 runs: 19,463 to 22,002 s each on 60 vCPUs (Intel Xeon).", "r²SCAN+rVV10 relaxation of a slab in our DFT code, 4 runs (48 to 140 atoms): 30 to 1,432 s each on 16 vCPUs (AMD EPYC, Intel Xeon).", "r²SCAN+rVV10 single point of a slab in our DFT code (48 atoms): 18 s on 16 vCPUs (AMD EPYC).", "r²SCAN+rVV10 single point of a slab in our DFT code, 3 runs (140 atoms): 206 to 456 s each on 60 vCPUs (AMD EPYC).", "r²SCAN+rVV10 relaxation of a slab in our DFT code (188 atoms): 2,712 s on 60 vCPUs (AMD EPYC).", "r²SCAN+rVV10 single point of a slab in our DFT code, with no result: 23,184 s on 60 vCPUs (AMD EPYC)."]}